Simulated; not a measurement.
{"formula": "Y2Ru3Si5", "space_group": "Ibam", "property": "orbital make-up of the electronic states", "method": {"name": "r²SCAN, with Löwdin's projections of the states", "program": "our DFT code", "known_error": "In our tests on 61 crystals, our DFT code and VASP agreed within 0.05 eV on a centre and 1 point on a share nine times in ten, but another choice of orbitals often changes a share by 10 to 60% of itself, and typically moves a centre by 0.1 eV, or by 0.3 for an early metal's d and 0.7 for a metal's p."}, "notes": ["Our DFT code projects the states on free atoms' orbitals, made orthogonal by Löwdin's method, and our own script averages over energy, so counts and shares are approximate.", "A shell's centre is the mean energy of the middle 80% of its filled states, over all its element's atoms, and its marks are the means around their 10% and 90% points. Its count includes its share of the bonds, so a formally empty shell has one too.", "Energies are from the Fermi level, and states are counted down to −12 eV, or −17 for Y 4d and Si 3p. A shell may have gaps between its marks, so its centre is a mean and needn't be a level. Weight in a distant band can pull a mark far out, and the centre too.", "Densities of states are of both spins, and are converged to about 5%, except beside narrow peaks and in dips. Those at the Fermi level are averaged over about 0.1 eV, so beside a steep edge they take in its tail.", "The rest of the states lies in shells that aren't named, such as most elements' outer s, or in no orbital, as between the atoms. Most metals' empty p shells aren't projected on, so their neighbours' counts and shares take in part of that weight.", "The d shell of Y is wide enough to take in part of the neighbours' states, so its weight in the filled states and at the Fermi level can be too high."], "values": {"filled_shells": {"Y 4d": {"electrons_per_atom": 2.2, "centre_eV": -2.92, "lower_mark_eV": -8.0, "upper_mark_eV": -0.6}, "Ru 4d": {"electrons_per_atom": 7.6, "centre_eV": -2.82, "lower_mark_eV": -5.4, "upper_mark_eV": -0.9}, "Si 3p": {"electrons_per_atom": 2.7, "centre_eV": -3.93, "lower_mark_eV": -7.7, "upper_mark_eV": -1.1}}, "states_at_the_fermi_level_per_eV_per_atom": 0.16, "mean_states_per_eV_per_atom_in_ranges_from_the_fermi_level": {"−1.5 to 0 eV": 0.58, "−0.3 to 0 eV": 0.33, "0 to 0.3 eV": 0.19, "0 to 1.5 eV": 0.35}, "shares_at_the_fermi_level_percent": {"Ru 4d": 41, "Si 3p": 29, "Y 4d": 19, "the rest": 11}, "states_at_the_fermi_level_per_eV_per_atom_of_its_element": {"Y 4d": 0.15, "Ru 4d": 0.21, "Si 3p": 0.091}}, "structure": {"cell": {"a": 9.598, "b": 12.096, "c": 5.585}, "sites": [["Y", "8j", 0.2322, 0.3651, 0], ["Ru", "4a", 0, 0, 0.25], ["Ru", "8j", 0.0933, 0.6456, 0], ["Si", "4b", 0.5, 0, 0.25], ["Si", "8g", 0, 0.2085, 0.25], ["Si", "8j", 0.1675, 0.0963, 0]], "relaxed_in": "r²SCAN", "starting_structure": "a guess, made by putting other elements into another crystal's structure, and relaxing or resizing it with learned potentials"}, "ground_state": {"method": "r²SCAN", "program": "our DFT code", "energy_above_hull_meV_per_atom": 8, "magnetic_order": "none"}, "notes_on_the_results": {"notes": ["Within 1.5 eV of the Fermi level the density of states, per eV and atom and averaged over about 0.1 eV, is highest (0.91) at −1.35 eV. Within 1.5 eV of the Fermi level it is lowest (0.15) at +0.05 eV.", "The remaining notes are on the crystal's structure and ground state.", "The crystal lies 8 meV per atom above another structure of this formula, one built by analogy with a form of Sm₂Ru₃Si₅, in space group P4/mnc."]}, "run_times": {"this_property": ["Our DFT code, r²SCAN single point with density of states (20 atoms, 8×8×8 k-mesh, 14×14×14 k-mesh for the density of states): 2.1 min on 16 vCPUs (AMD EPYC)."]}}